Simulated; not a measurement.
{"series": "Local modes of C_O(+4) across hosts", "what_changes": "the host", "about": "These values are gathered from the members' own records, and the series may have further members that aren't given here. A pair of members is compared in the methods that have both. The methods disagree on it if two put it in opposite orders, each by more than any stated margin, and it's otherwise too close to tell if one is within that margin. Signs are counted likewise. A percentage is null where the mean size is within the margin. Agreement between methods doesn't show that they're right.", "quantities": [{"quantity": "the harmonic wavenumber of the highest local vibrational mode of the defect's light atoms and their neighbours, in cm⁻¹", "methods_and_checks": ["Plane-wave PAW DFT in VASP, by finite displacements, in cells of 64 to 224 sites. Each method relaxes the defect itself, on one fixed lattice. A mode counts as local only outside the host's phonon bands, so a defect with none may still vibrate faster than one whose mode lies in a gap between them. Another method's value is for the mode that is highest in r²SCAN, though it may not be that method's own highest. It's r²SCAN's value times their ratio, which may be from a smaller cell or fewer k-points. A small v is a vacancy. For modes of heavier atoms, r²SCAN passed a check against 45 measured lines in semiconductors, with none in an oxide. It found no mode for one. Its harmonic values of the rest were 2.0% off on average and 9% at worst, and its changes between defects in one host were 8% off, with the right sign in 269 of the 270 that were over 3%. HSE06 was about 2% off, and PBEsol and RPBE 3 to 4% too low."], "members": [{"member": "monoclinic HfO₂", "note": "In r²SCAN it lies 60% above the host's phonon bands. The light atom with the largest share is C (61%), which is nearest to O at 1.30 Å and O at 1.33 Å.", "r²SCAN": 1311.0, "HSE06": 1371.0, "PBEsol": 1291.0, "RPBE": 1285.0}, {"member": "rock-salt MgO", "note": "In r²SCAN it lies 37% above the host's phonon bands. The light atom with the largest share is C (73%), which is nearest to O at 1.47 Å and O at 1.47 Å.", "r²SCAN": 962.0, "HSE06": 996.0, "PBEsol": 940.0, "RPBE": 929.0}, {"member": "β-Ga₂O₃", "note": "In r²SCAN it lies 80% above the host's phonon bands. The light atom with the largest share is C (73%), which is nearest to O at 1.28 Å and O at 1.29 Å.", "r²SCAN": 1460.0, "HSE06": 1530.0, "PBEsol": 1443.0, "RPBE": 1529.0}], "agreement": {"margin": 10.0, "all methods": {"on_each_member's_sign": {"agree": 3, "disagree": 0}, "on_each_pair's_order": {"agree": 3, "disagree": 0}}, "HSE06 against r²SCAN": {"on_each_member's_sign": {"agree": 3, "disagree": 0}, "on_each_pair's_order": {"agree": 3, "disagree": 0}, "mean_difference": 54.7, "mean_absolute_difference_as_percent_of_the_mean_size": 4.4, "mean_absolute_difference_in_changes_between_members_as_percent_of_their_mean_size": 7.2}, "PBEsol against r²SCAN": {"on_each_member's_sign": {"agree": 3, "disagree": 0}, "on_each_pair's_order": {"agree": 3, "disagree": 0}, "mean_difference": -19.7, "mean_absolute_difference_as_percent_of_the_mean_size": 1.6, "mean_absolute_difference_in_changes_between_members_as_percent_of_their_mean_size": 1.0}, "RPBE against r²SCAN": {"on_each_member's_sign": {"agree": 3, "disagree": 0}, "on_each_pair's_order": {"agree": 3, "disagree": 0}, "mean_difference": 3.33, "mean_absolute_difference_as_percent_of_the_mean_size": 3.4, "mean_absolute_difference_in_changes_between_members_as_percent_of_their_mean_size": 20.5}}}]}